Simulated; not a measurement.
{"property": "segregation of a dopant, solute or vacancy to a planar fault", "host": "ZnTe", "host_structure": "zinc-blende", "fault": "coherent twin boundary on (1 1 1)", "guest": "F on a site of Te, at a charge of +1", "series": ["Guests on sites of Te at the coherent twin boundary on (1 1 1) in zinc-blende ZnTe"], "definition": "A segregation energy is that of the cell with the guest at a site, less that with it at the reference, 8.4 Å from the fault's middle. A negative one means that the fault binds the guest. The twin is a rotated one, which keeps the crystal's polarity. The cell has a uniform background of opposite charge, and no free carriers. The record is for this charge alone, which needn't be the stable one. The fault is polar: in r²SCAN an electron's potential energy steps by −0.009 eV across it, as the height rises towards the cation face. So a positive guest lies 0.009 eV higher anywhere above the fault, until free carriers screen the step. Its energies are shifted to count from the crystal on the other side, with the repeated cell's own field taken out. Every method takes r²SCAN's step, so they agree more than they otherwise would.", "method": "r²SCAN, with plane waves and PAW, in a fixed periodic cell of 240 sites, in which the faults lie 18 Å apart and the guest 15.0 Å from its images. The learned potential PET-MAD, which knows no charge, relaxed 20 starts, with the guest or its neighbours pushed off each site. r²SCAN relaxed every atom, from each ideal site and from a form off it, and from six pushes of the guest or a neighbour, shaken and without symmetry. The plane waves faded out smoothly about a cutoff of 570 eV, with Gaussian smearing of 0.01 eV, and energies are taken to zero width. The k-mesh was 2×2×1, shifted off Γ. The DFT code's search for lower electronic states ran on each final structure, and included magnetic ones. HSE06 and PBEsol repeated the main sites as single points on r²SCAN's structures, at 510 and 510 eV. The structures were scaled by 0.992 for PBEsol, which brings the pure host to that functional's own volume. There is no spin–orbit coupling, and no vibration or temperature. Neighbours are listed out to 3.23 Å, or to 1.22 times the nearest one's distance if that is more.", "known_errors": "No segregation energy has been checked against a measurement. Wider or longer cells moved ten guests' energies by 0.003 eV (3%) on average, and at most by 0.019. A search with about three times the starts, and harder shakes, changed one of 32 cases drawn at random by over 0.01 eV: an interstitial H, by 0.08. None of those guests had a lone pair.", "segregation_energy_on_the_site_nearest_the_fault's_middle_eV": {"r2SCAN": -0.011, "HSE06": -0.009, "PBEsol": -0.015}, "agreement": "A method is within 0.01 of zero, so the sign is unsure. They span 0.006, or 51% of their mean size.", "sites": [{"height_ang": 1.33, "segregation_energy_eV": {"r2SCAN": -0.011, "HSE06": -0.009, "PBEsol": -0.015}, "r2SCAN": {"without_the_guest": {"stacking": "hexagonal", "neighbours_ang": "3 Zn at 2.649, 1 Zn at 2.657", "bader_charge_e": -0.61}, "neighbours_ang": "2 Zn at 2.005", "move_off_the_site_ang": 0.88, "bader_charge_e": -0.79, "gap_on_a_mesh_that_misses_the_band_edges_eV": 2.03}}, {"height_ang": -2.22, "segregation_energy_eV": {"r2SCAN": 0.005, "HSE06": 0.006, "PBEsol": 0.006}, "r2SCAN": {"without_the_guest": {"stacking": "cubic", "neighbours_ang": "4 Zn at 2.648", "bader_charge_e": -0.61}, "neighbours_ang": "1 Zn at 2.000, 1 Zn at 2.006", "move_off_the_site_ang": 0.92, "bader_charge_e": -0.79, "gap_on_a_mesh_that_misses_the_band_edges_eV": 1.98}}, {"height_ang": 4.86, "segregation_energy_eV": {"r2SCAN": 0.013}, "r2SCAN": {"without_the_guest": {"stacking": "cubic", "neighbours_ang": "4 Zn at 2.647", "bader_charge_e": -0.61}, "neighbours_ang": "2 Zn at 2.003", "move_off_the_site_ang": 0.91, "bader_charge_e": -0.79, "gap_on_a_mesh_that_misses_the_band_edges_eV": 2.03}}, {"height_ang": -5.75, "segregation_energy_eV": {"r2SCAN": 0.0}, "r2SCAN": {"without_the_guest": {"stacking": "cubic", "neighbours_ang": "4 Zn at 2.648", "bader_charge_e": -0.61}, "neighbours_ang": "2 Zn at 2.003", "move_off_the_site_ang": 0.91, "bader_charge_e": -0.79, "gap_on_a_mesh_that_misses_the_band_edges_eV": 2.03}}, {"height_ang": 8.39, "role": "the reference", "stands_at_eV": 0.009, "r2SCAN": {"without_the_guest": {"stacking": "cubic", "neighbours_ang": "4 Zn at 2.648", "bader_charge_e": -0.61}, "neighbours_ang": "1 Zn at 2.001, 1 Zn at 2.006", "move_off_the_site_ang": 0.91, "bader_charge_e": -0.79, "gap_on_a_mesh_that_misses_the_band_edges_eV": 2.04}}], "clean_fault_r2SCAN": {"energy_mJ_per_m2": 10.8, "expansion_along_the_normal_ang": 0.017, "volume_for_each_site_ang3": 28.6}, "perfect_crystal_r2SCAN": {"space_group": "F-43m (216)", "unstrained_cell_to_which_the_indices_refer": {"a_ang": 6.114, "b_ang": 6.114, "c_ang": 6.114, "alpha": 90.0, "beta": 90.0, "gamma": 90.0}, "bulk_modulus_at_fixed_shape_and_sites_GPa": 50, "unstrained_gap_eV": 1.8}, "structures_r2SCAN": {"about": "The atoms are those nearest the guest, in Å from it, with z along the fault's normal.", "cell_ang": [[12.97, -7.488, 0.0], [0.0, 14.977, 0.0], [0.0, 0.0, 35.335]], "at_a_height_of_1.33_ang": ["F 0.000 0.000 0.000", "Zn -1.439 0.831 1.120", "Zn 0.414 -0.239 -1.950", "Te -1.643 0.948 -3.049", "Te -3.684 -0.390 0.471", "Te -1.504 3.386 0.470", "Zn 3.282 1.172 1.598", "Zn 0.626 -3.429 1.598", "Te 2.666 0.872 -2.914", "Te 0.578 -2.745 -2.914", "Te -1.443 0.833 3.847", "Zn -3.773 -0.359 -2.182", "Zn -1.575 3.447 -2.182", "Te 2.782 3.440 0.501", "Te -1.589 -4.129 0.501", "Zn 2.771 3.396 -2.180", "Zn -1.555 -4.098 -2.180"], "at_the_reference": ["F 0.000 0.000 0.000", "Zn 0.001 -1.649 1.133", "Zn 0.001 0.496 -1.943", "Te -2.178 -2.979 0.485", "Te 2.181 -2.978 0.485", "Te -2.176 -0.554 -2.984", "Te 2.178 -0.554 -2.984", "Zn -2.647 2.282 1.611", "Zn 2.650 2.283 1.611", "Te 0.001 3.064 -2.860", "Te 0.001 -1.643 3.859", "Zn -2.194 -3.059 -2.158", "Zn 2.196 -3.059 -2.158", "Te -4.359 0.722 0.503", "Te 4.361 0.722 0.502", "Zn -4.328 -1.773 1.435", "Zn 4.330 -1.773 1.434", "Zn -4.328 0.735 -2.167"]}, "run_times": ["r²SCAN relaxation of the perfect crystal, in the DFT code (2 atoms): 9 s on 8 vCPUs (AMD EPYC).", "r²SCAN relaxation of a fault, with single points of it and of the perfect crystal, in the DFT code, 2 runs (20 to 40 atoms): 104 to 826 s each on 16 vCPUs (Intel Xeon).", "a search of a guest's sites and forms on the learned potential PET-MAD (240 atoms): 96 s on 16 vCPUs (Intel Xeon).", "r²SCAN runs of the wide cell without a guest, in the DFT code, 2 runs (240 atoms): 237 to 395 s each on 16 vCPUs (AMD EPYC, Intel Xeon).", "r²SCAN relaxation and single point of a guest at one site, in the DFT code, 32 runs (240 atoms): 44 to 57 s each on one H100.", "r²SCAN relaxation and single point of a guest at one site, in the DFT code, 8 runs (240 atoms): 784 to 2,405 s each on 32 vCPUs (AMD EPYC, Intel Xeon).", "HSE06 single points on r²SCAN's structures, in the DFT code (240 atoms): 256 s on one H100.", "PBEsol search for the perfect crystal's volume, in the DFT code (2 atoms): 5 s on 8 vCPUs (AMD EPYC).", "PBEsol single points on r²SCAN's structures, in the DFT code, 3 runs (240 atoms): 20 to 21 s each on one H100."]}